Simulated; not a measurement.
{"material": "Pm-3m ScPd₃(100) on Fm-3m MgSe(100)", "family": "metals on semiconductors and insulators", "design": {"substrate": "MgSe", "film": "ScPd3", "fit": 1}, "method": "One abrupt interface between two stoichiometric slabs in vacuum, at 0 K, with the film strained to the substrate. Indices are on the axes of each space group's standard setting. Each crystal was relaxed beforehand in r²SCAN+rVV10 in VASP. The learned potential PET-MAD ranked its faces and endings, and with D3 chose the arrangement, and but for magnetic metals and some other magnets set the film's thinning and inner displacements and each slab's far face, which DFT holds as they are. r²SCAN+rVV10 in our DFT code (PAW, 480 eV, dipole correction) relaxed up to 6 Å on each side of the interface, and the same atoms of each slab alone, for up to three pairs of endings. The values are those of the pair with the highest work of separation less the cost of its two cuts, which is the potential's less what the bare slabs gain in DFT. Band edges are those of the unstrained bulk crystals in HSE06, plus any spin–orbit shift from r²SCAN in VASP, lined up by the atoms' potentials in each slab's middle, and followed to the interface along any field there.", "check_against_measurements": {"summary": "The barriers were compared with published measurements on 249 pairs, whatever face was measured and with a pair's two barriers related by its measured gap, and were 0.45 eV off for electrons and 0.53 for holes (root mean square), with the largest misses on wide gaps. Their differences between two substrates under one metal beat predicting none, though for electrons only narrowly without the gaps of over 5 eV, but those between two metals on one substrate didn't: they were 0.44 eV off against 0.38, though 70% of those measured at 0.2 eV or more had the right sign. The works were compared with those of 62 pairs, mostly from liquid drops on ceramics or glass and then raised by 28% (the median by which the solid metals' calculated surface energies exceed their liquids' measured surface tensions), and were 0.76 J/m² too high on average, most of all on nitrides, SiC and diamond, and their differences were worse than predicting none (1.04 against 0.54 J/m²). The dipole is unchecked. Where two metals' barriers were calculated to differ by 0.65 eV or more, the measured difference was typically a third of that, so a ranking of metals is the calculation's, and may not hold in real contacts. The 25 electron barriers that were calculated at 0.6 eV or less, with 1.5 eV or more for holes, were 0.5 eV too low on average. About a fifth of the library was added after this comparison: most of its magnets, ordered alloys and semimetals, every crystal of over 24 atoms, and those with Pr, Nd or a noble gas. Eleven electron barriers with those metals, seven of them Cr's, were then 0.77 eV off, or 0.43 without Cr on BN, which was 2.2 eV too low. Three more were stopped unfinished.", "properties": {"electron barrier": {"bar": "missed, with an error in a change of substrate of 0.63 eV, against a bar of 0.40 and 1.31 for predicting no change", "least_change_taken_as_resolved": "0.65 eV"}, "hole barrier": {"bar": "missed, with an error in a change of substrate of 0.80 eV, against a bar of 0.40 and 1.71 for predicting no change", "least_change_taken_as_resolved": "0.8 eV"}}, "failed": {"a barrier's change between two metals on one substrate": "an error of 0.44 eV, against a bar of 0.40 and 0.38 for predicting no change", "work of separation": "an error in a change of 1.04 J/m², against a bar of 0.45 and 0.54 for predicting no change"}}, "known_limit": "Against measurements of liquid metals on crystals with a gap, this method's works of separation did worse than predicting no change. They are those of ideal, clean faces, and can be many times the measured ones, above all on diamond, SiC and nitrides. Our DFT code often warns that a k-mesh, which is shifted off Γ, lacks the crystal's symmetry. For 107 bulk crystals with that warning, the HSE06 gaps were within 0.1 eV of VASP's. Its effect on the slabs is untested.", "warnings": ["Nothing tests how far the two crystals would react in time, or whether this interface could be grown. Other faces, endings or oxygen contents can give very different values."], "substrate": {"formula": "MgSe", "space_group": "Fm-3m", "lattice_lengths_A": [5.451, 5.451, 5.451], "face": "(100)", "cells_in_the_ending": 1, "outer_planes_before_relaxing": "MgSe, MgSe at 2.7 Å", "on_the_relaxed_bare_face": "each element's outermost atom lies at a depth of 0.0 Å for Se and 0.2 Å for Mg", "hse06_gap_eV": 2.54, "r2scan_rvv10_gap_without_spin_orbit_coupling_eV": 2.47, "spin_orbit_coupling_included": true, "bare_ionisation_energy_eV": 5.51, "bare_electron_affinity_eV": 2.98}, "film": {"formula": "ScPd3", "space_group": "Pm-3m", "lattice_lengths_A": [3.966, 3.966, 3.966], "face": "(100)", "cells_in_the_ending": 1, "outer_planes_before_relaxing": "Pd₂, ScPd at 2.0 Å", "on_the_relaxed_bare_face": "each element's outermost atom lies at a depth of 0.0 Å for Pd and 2.0 Å for Sc", "note": "The lattice lengths are the unstrained crystal's, and the bare levels the strained film's.", "bare_work_function_eV": 4.86}, "fit": "1 cell of ScPd₃(100) on 1 of MgSe(100), with [001] along [011], in 14.9 Å² and 26 atoms; the film is strained by −2.8% and −2.8% in the plane and +3.1% along its normal", "values": {"electron_barrier_eV": 1.0, "hole_barrier_eV": 1.54, "work_of_separation_J_per_m2": 1.51, "shortest_distance_across_A": 2.86, "interface_dipole_eV": 0.89}, "standard_errors": {}, "definitions": {"electron_barrier_eV": "The substrate's conduction edge less the Fermi level.", "hole_barrier_eV": "The Fermi level less the substrate's valence edge.", "work_of_separation_J_per_m2": "The energy to part the interface into two relaxed slabs, with the film still strained.", "shortest_distance_across_A": "The shortest distance between an atom of the substrate and one of the film.", "interface_dipole_eV": "How far joining raises the film's levels against the substrate's, from where a common vacuum level puts them."}, "search": ["the learned potential PET-MAD, with D3's dispersion, relaxed 32 placings of 2 pairs of endings, and has a work of separation of 1.64 J/m² for this one", "MgSe ends, before relaxing and in one cell of its face, in MgSe, MgSe at 2.7 Å", "ScPd₃ ends, before relaxing and in one cell of its face, in Pd₂, ScPd at 2.0 Å"], "other_endings": ["in the same DFT with ScPd₃ ending in ScPd, Pd₂ at 2.0 Å, which ranks 0.07 J/m² behind: electron barrier 0.91 eV, hole barrier 1.62 eV, dipole +0.41 eV and work of separation 1.44 J/m², with a bare work function of 4.30 eV for ScPd₃ and Sc–Se nearest across (its joined cell's furthest atom, of Pd, moved 0.15 Å)"], "bonding": "shortest distance across 2.86 Å (Pd–Mg, the film's atom first); contacts within 1.17 times their covalent radii and 0.7 Å of both atoms' shortest: Pd–Mg 26.9 per nm² at 2.86–2.90 Å, Pd–Se 26.9 per nm² at 2.90–2.95 Å", "structure": {"cell_A": [[3.854, 0.0, 0.0], [0.0, 3.854, 0.0], [0.0, 0.0, 43.2]], "symbols": "Mg Se Mg Se Mg Se Mg Se Mg Se Mg Se Mg Se Sc Pd Pd Pd Sc Pd Pd Pd Sc Pd Pd Pd", "substrate_atoms": 14, "positions_from_the_learned_potential_A": [[0.01, 3.85, 7.44], [1.93, 1.92, 7.23], [1.93, 1.93, 9.97], [3.85, 3.85, 10.07], [0.0, 3.85, 12.76], [1.93, 1.93, 12.76], [1.93, 1.93, 15.49], [0.0, 3.85, 15.49], [0.0, 3.85, 18.21], [1.93, 1.93, 18.21], [1.93, 1.93, 20.9], [0.0, 3.85, 20.96], [3.84, 3.84, 23.63], [1.92, 1.92, 23.66], [1.9, 1.86, 35.97], [3.83, 3.79, 35.91], [3.83, 1.86, 33.94], [1.9, 3.79, 33.94], [1.9, 1.86, 31.88], [3.83, 3.79, 31.9], [3.83, 1.86, 29.88], [1.9, 3.79, 29.87], [1.9, 1.86, 27.78], [3.83, 3.79, 27.86], [3.82, 1.86, 25.79], [1.9, 3.78, 25.8]], "relaxed_positions_A": [[0.01, 3.85, 7.44], [1.93, 1.92, 7.23], [1.93, 1.93, 9.97], [3.85, 3.85, 10.07], [0.0, 3.85, 12.76], [1.93, 1.93, 12.76], [1.93, 1.93, 15.49], [0.0, 3.85, 15.49], [0.0, 3.85, 18.21], [1.93, 1.93, 18.21], [1.92, 1.92, 20.92], [-0.0, 3.85, 20.96], [3.85, 3.83, 23.7], [1.92, 1.91, 23.65], [1.91, 1.88, 36.0], [3.83, 3.8, 35.95], [3.83, 1.88, 33.97], [1.91, 3.8, 33.98], [1.91, 1.88, 31.91], [3.83, 3.8, 31.93], [3.83, 1.88, 29.91], [1.91, 3.8, 29.91], [1.91, 1.88, 27.84], [3.84, 3.81, 27.89], [3.83, 1.88, 25.84], [1.91, 3.8, 25.85]], "largest_force_eV_per_A": 0.052}, "run_times": ["structure search with the learned potential PET-MAD and D3 (26 atoms): 65 s on 16 vCPUs (AMD EPYC).", "r²SCAN+rVV10 potentials and edges of a bulk crystal in our DFT code (2 atoms): 5 s on 16 vCPUs (AMD EPYC).", "HSE06 band edges of a bulk crystal in our DFT code (2 atoms): 6 s on 16 vCPUs (AMD EPYC).", "r²SCAN+rVV10 relaxation of a slab in our DFT code, 5 runs (12 to 26 atoms): 28 to 60 s each on 16 vCPUs (Intel Xeon).", "r²SCAN+rVV10 single point of a slab in our DFT code, 5 runs (12 to 26 atoms): 17 to 68 s each on 16 vCPUs (Intel Xeon)."]}